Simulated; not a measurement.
{"formula": "Fr2Cd2Te2S", "space_group": "C2/m", "property": "effective masses", "method": {"name": "r²SCAN+rVV10 without spin–orbit coupling or phonons, as the bare bands' conductivity masses, averaged over each edge's carriers at 300 K", "program": "The DFT code and BoltzTraP2 26.3.1", "known_error": "In our tests against HSE06 with spin–orbit coupling, r²SCAN's mean masses were 8% off for the electrons of 12 semiconductors and 13% off for the holes of nine, which were mostly too light."}, "notes": ["A carrier's mass is the harmonic mean over directions.", "The distance to the next band is the least at one k-point, among the states within 0.1 eV of the edge.", "Spin–orbit coupling on its heavy atoms can change the masses markedly.", "The remaining notes are on the crystal's structure and ground state.", "Nearly all the compounds of Fr from which the hull is built are copies of like elements' compounds, so a missing competing phase is likelier than usual.", "The gap in r²SCAN+rVV10 is typically 20 to 30% too narrow, by our tests.", "With spin–orbit coupling a gap in r²SCAN+rVV10 is usually too narrow, so it needn't be nearer the real one than the gap without."], "structure": {"cell": {"a": 14.722, "b": 4.659, "c": 9.098, "beta": 121.58}, "sites": [["Fr", "4i", 0.4425, 0, 0.6791], ["Cd", "4i", 0.1871, 0, 0.0693], ["Te", "4i", 0.1914, 0, 0.7495], ["S", "2a", 0, 0, 0]], "relaxed_in": "r²SCAN+rVV10", "starting_structure": "a guess, made by putting other elements into another crystal's structure, with its cell estimated from like compounds, by learned potentials and a fit to DFT's volumes"}, "values": {"electron_mass_mₑ": 0.23, "electron_masses_by_direction_mₑ": {"along b": 0.19, "at 9° from a": 0.22, "at 9° from the normal to the ab plane": 0.3}, "electron_density_of_states_mass_mₑ": 0.23, "effective_density_of_conduction_states_at_300_K_per_cm3": 2.8e+18, "conduction_bottom_at": "Γ", "distance_to_the_next_conduction_band_eV": 0.7, "hole_mass_mₑ": 0.91, "hole_masses_by_direction_mₑ": {"along b": 0.4, "at 15° from the normal to the ab plane": 1.9, "at 15° from a": 3.4}, "hole_density_of_states_mass_mₑ": 1.3, "effective_density_of_valence_states_at_300_K_per_cm3": 3.7e+19, "valence_top_at": "Γ", "distance_to_the_next_valence_band_eV": 0.1}, "ground_state": {"method": "r²SCAN+rVV10", "program": "dft", "energy_above_hull_meV_per_atom": 11, "magnetic_order": "none"}, "run_times": {"this_property": ["r²SCAN+rVV10 single point with band energies (7 atoms, 45 k-points, bands at 58 k-points): 59 s on 4 vCPUs (Intel Xeon).", "r²SCAN+rVV10 single point with band energies, 5 runs (7 atoms, 45 k-points): from 25 s (bands at 255 k-points) to 35 s (bands at 139 k-points) on 16 vCPUs (Intel Xeon), summing to 2.6 min.", "BoltzTraP2, band interpolation and Boltzmann transport (7 atoms, 4 bands, 713 irreducible k-points): 31 s on 4 vCPUs (AMD EPYC).", "Together these used 47 vCPU-minutes."]}}